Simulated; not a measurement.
{"series": "Core-level shifts of Ta in bulk 2H-WSe₂", "what_changes": "its site, its partner and the charge", "about": "These values are gathered from the members' own records, and the series may have further members that aren't given here. A pair of members is compared in the methods that have both. The methods disagree on it if two put it in opposite orders, each by more than any stated margin, and it's otherwise too close to tell if one is within that margin. Signs are counted likewise. A percentage is null where the mean size is within the margin. Agreement between methods doesn't show that they're right.", "quantities": [{"quantity": "its Ta 4f shift, against the line of Ta_W(-1) in the same crystal, in eV", "methods_and_checks": ["Each is a ΔSCF shift in VASP, with a whole core hole, on r²SCAN's structure in a cell of 120 sites, and is positive for a higher binding energy. A small v is a vacancy. This method missed its lab check: r²SCAN's shifts of hosts' atoms were a mean 56% off those measured for the same bonds at surfaces, at interfaces and in films, mostly too large at charged defects and too small at neutral ones, and its shifts of guests were 89% off. That of Si–H in silicon had the wrong sign, and no metal's line was checked. In our test on one pair of gas molecules, the frozen core of this PAW file for Ta made the Ta 4f shift 16% larger than all-electron ΔSCF's in PySCF."], "members": [{"member": "Cl_Se–Ta_W(0)", "note": "The Ta has 1 Cl at 2.50 Å and 5 Se at 2.54 to 2.56 Å.", "r²SCAN": 0.67, "HSE06": 0.69, "PBEsol": 0.64}, {"member": "N_Se–Ta_W(0)", "note": "The Ta has 1 N at 2.02 Å and 5 Se at 2.58 to 2.62 Å.", "r²SCAN": 0.51, "HSE06": 0.56, "PBEsol": 0.47}, {"member": "O_Se–Ta_W(-1)", "note": "The Ta has 1 O at 2.08 Å and 5 Se at 2.56 to 2.57 Å.", "r²SCAN": 0.28, "HSE06": 0.3, "PBEsol": 0.26}, {"member": "Ta_W–H_i(0)", "note": "The Ta has 1 H at 1.98 Å, 6 Se at 2.55 to 2.59 Å and 2 W at 3.27 Å. A list of an atom's neighbours stops at twelve or fourteen, and may skip mere contacts, so more atoms can lie within its range of lengths.", "r²SCAN": 0.68, "HSE06": 0.69, "PBEsol": 0.64}, {"member": "Ta_W–v_Se(-1)", "note": "The Ta has 5 Se at 2.54 to 2.57 Å and 2 W at 3.09 Å.", "r²SCAN": 0.09, "HSE06": 0.11, "PBEsol": 0.09}], "agreement": {"margin": 0.1, "all methods": {"on_each_member's_sign": {"agree": 4, "disagree": 0, "too_close_to_tell": 1}, "on_each_pair's_order": {"agree": 9, "disagree": 0, "too_close_to_tell": 1}}, "HSE06 against r²SCAN": {"on_each_member's_sign": {"agree": 4, "disagree": 0, "too_close_to_tell": 1}, "on_each_pair's_order": {"agree": 9, "disagree": 0, "too_close_to_tell": 1}, "mean_difference": 0.024, "mean_absolute_difference_as_percent_of_the_mean_size": 5.4, "mean_absolute_difference_in_changes_between_members_as_percent_of_their_mean_size": 5.1}, "PBEsol against r²SCAN": {"on_each_member's_sign": {"agree": 4, "disagree": 0, "too_close_to_tell": 1}, "on_each_pair's_order": {"agree": 9, "disagree": 0, "too_close_to_tell": 1}, "mean_difference": -0.026, "mean_absolute_difference_as_percent_of_the_mean_size": 5.8, "mean_absolute_difference_in_changes_between_members_as_percent_of_their_mean_size": 6.4}}}]}